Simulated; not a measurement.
{"material": "Fm-3m Ni(110) on F-43m SiC(110)", "family": "metals on semiconductors and insulators", "design": {"substrate": "SiC", "film": "Ni", "fit": 1}, "method": "One abrupt interface between two stoichiometric slabs in vacuum, at 0 K, with the film strained to the substrate. Indices are on the axes of each space group's standard setting. Each crystal was relaxed beforehand in r²SCAN+rVV10 in VASP. The learned potential PET-MAD ranked its faces and endings, and with D3 chose the arrangement, and but for magnetic metals and some other magnets set the film's thinning and inner displacements and each slab's far face, which DFT holds as they are. r²SCAN+rVV10 in our DFT code (PAW, 480 eV, dipole correction) relaxed up to 6 Å on each side of the interface, and the same atoms of each slab alone, for up to three pairs of endings. The values are those of the pair with the highest work of separation less the cost of its two cuts, which is the potential's less what the bare slabs gain in DFT. Band edges are those of the unstrained bulk crystals in HSE06, plus any spin–orbit shift from r²SCAN in VASP, lined up by the atoms' potentials in each slab's middle, and followed to the interface along any field there.", "check_against_measurements": {"summary": "The barriers were compared with published measurements on 249 pairs, whatever face was measured and with a pair's two barriers related by its measured gap, and were 0.45 eV off for electrons and 0.53 for holes (root mean square), with the largest misses on wide gaps. Their differences between two substrates under one metal beat predicting none, though for electrons only narrowly without the gaps of over 5 eV, but those between two metals on one substrate didn't: they were 0.44 eV off against 0.38, though 70% of those measured at 0.2 eV or more had the right sign. The works were compared with those of 62 pairs, mostly from liquid drops on ceramics or glass and then raised by 28% (the median by which the solid metals' calculated surface energies exceed their liquids' measured surface tensions), and were 0.76 J/m² too high on average, most of all on nitrides, SiC and diamond, and their differences were worse than predicting none (1.04 against 0.54 J/m²). The dipole is unchecked. Where two metals' barriers were calculated to differ by 0.65 eV or more, the measured difference was typically a third of that, so a ranking of metals is the calculation's, and may not hold in real contacts. The 25 electron barriers that were calculated at 0.6 eV or less, with 1.5 eV or more for holes, were 0.5 eV too low on average. About a fifth of the library was added after this comparison: most of its magnets, ordered alloys and semimetals, every crystal of over 24 atoms, and those with Pr, Nd or a noble gas. Eleven electron barriers with those metals, seven of them Cr's, were then 0.77 eV off, or 0.43 without Cr on BN, which was 2.2 eV too low. Three more were stopped unfinished.", "properties": {"electron barrier": {"bar": "missed, with an error in a change of substrate of 0.63 eV, against a bar of 0.40 and 1.31 for predicting no change", "least_change_taken_as_resolved": "0.65 eV"}, "hole barrier": {"bar": "missed, with an error in a change of substrate of 0.80 eV, against a bar of 0.40 and 1.71 for predicting no change", "least_change_taken_as_resolved": "0.8 eV"}}, "failed": {"a barrier's change between two metals on one substrate": "an error of 0.44 eV, against a bar of 0.40 and 0.38 for predicting no change", "work of separation": "an error in a change of 1.04 J/m², against a bar of 0.45 and 0.54 for predicting no change"}}, "known_limit": "Against measurements of liquid metals on crystals with a gap, this method's works of separation did worse than predicting no change. They are those of ideal, clean faces, and can be many times the measured ones, above all on diamond, SiC and nitrides. Our DFT code often warns that a k-mesh, which is shifted off Γ, lacks the crystal's symmetry. For 107 bulk crystals with that warning, the HSE06 gaps were within 0.1 eV of VASP's. Its effect on the slabs is untested.", "warnings": ["Nothing tests how far the two crystals would react in time, or whether this interface could be grown. Other faces, endings or oxygen contents can give very different values."], "caution": "Some of these results are doubtful; see the notes after them.", "substrate": {"formula": "SiC", "space_group": "F-43m", "lattice_lengths_A": [4.35, 4.35, 4.35], "face": "(110)", "cells_in_the_ending": 1, "outer_planes_before_relaxing": "SiC, SiC at 1.5 Å", "on_the_relaxed_bare_face": "each element's outermost atom lies at a depth of 0.0 Å for C and 0.2 Å for Si", "hse06_gap_eV": 2.22, "r2scan_rvv10_gap_without_spin_orbit_coupling_eV": 1.68, "spin_orbit_coupling_included": false, "bare_ionisation_energy_eV": 6.72, "bare_electron_affinity_eV": 4.49}, "film": {"formula": "Ni", "space_group": "Fm-3m", "lattice_lengths_A": [3.469, 3.469, 3.469], "face": "(110)", "cells_in_the_ending": 1, "outer_planes_before_relaxing": "Ni, Ni at 1.2 Å, Ni at 2.5 Å", "note": "The lattice lengths are the unstrained crystal's, and the bare levels the strained film's.", "bare_work_function_eV": 4.34}, "fit": "3 cells of Ni(110) on 2 of SiC(110), with [1-1-2] along [001], in 26.8 Å² and 78 atoms; the film is strained by +2.4% and +2.4% in the plane and −2.6% along its normal", "values": {"electron_barrier_eV": 0.82, "hole_barrier_eV": 1.41, "work_of_separation_J_per_m2": 3.58, "shortest_distance_across_A": 1.95, "interface_dipole_eV": -0.97}, "standard_errors": {}, "definitions": {"electron_barrier_eV": "The substrate's conduction edge less the Fermi level.", "hole_barrier_eV": "The Fermi level less the substrate's valence edge.", "work_of_separation_J_per_m2": "The energy to part the interface into two relaxed slabs, with the film still strained.", "shortest_distance_across_A": "The shortest distance between an atom of the substrate and one of the film.", "interface_dipole_eV": "How far joining raises the film's levels against the substrate's, from where a common vacuum level puts them."}, "search": ["the learned potential PET-MAD, with D3's dispersion, relaxed 32 placings, and has a work of separation of 3.95 J/m² for this one", "SiC ends, before relaxing and in one cell of its face, in SiC, SiC at 1.5 Å", "in the search, ferromagnetic Ni kept its bulk's structure throughout"], "other_endings": [], "bonding": "shortest distance across 1.95 Å (Ni–C, the film's atom first); contacts within 1.17 times their covalent radii and 0.7 Å of both atoms' shortest: Ni–C 7.5 per nm² at 1.95–1.99 Å, Ni–Si 14.9 per nm² at 2.29–2.34 Å", "structure": {"cell_A": [[0.0, 4.35, 0.0], [-6.152, 0.0, 0.0], [0.0, 0.0, 43.2]], "symbols": "Si C Si C Si C Si C Si C Si C Si C Si C Si C Si C Si C Si C Si C Si C Si C Si C Si C Si C Si C Si C Si C Si C Si C Si C Ni Ni Ni Ni Ni Ni Ni Ni Ni Ni Ni Ni Ni Ni Ni Ni Ni Ni Ni Ni Ni Ni Ni Ni Ni Ni Ni Ni Ni Ni", "substrate_atoms": 48, "positions_from_the_learned_potential_A": [[-1.54, 1.95, 7.23], [-3.08, 1.13, 6.99], [-3.08, 0.0, 8.46], [-1.54, 3.29, 8.5], [-1.54, 2.17, 10.07], [-3.08, 1.08, 10.04], [-3.08, 0.0, 11.58], [-1.54, 3.27, 11.58], [-1.54, 2.18, 13.12], [-3.08, 1.09, 13.12], [-3.08, 0.0, 14.66], [-1.54, 3.26, 14.66], [-1.54, 2.18, 16.2], [-3.08, 1.09, 16.2], [-3.08, 0.0, 17.73], [-1.54, 3.26, 17.73], [-1.54, 2.17, 19.27], [-3.08, 1.09, 19.26], [-3.07, 4.35, 20.8], [-1.54, 3.26, 20.81], [-1.55, 2.16, 22.37], [-3.08, 1.09, 22.32], [-3.13, 4.3, 23.83], [-1.54, 3.31, 23.81], [-4.62, 1.95, 7.23], [-0.0, 1.13, 6.99], [-0.0, 0.0, 8.46], [-4.62, 3.29, 8.5], [-4.62, 2.17, 10.07], [-0.0, 1.08, 10.04], [-0.0, 0.0, 11.58], [-4.62, 3.27, 11.58], [-4.61, 2.18, 13.12], [0.0, 1.09, 13.12], [-6.15, 0.0, 14.66], [-4.61, 3.26, 14.66], [-4.61, 2.18, 16.2], [-6.15, 1.09, 16.2], [-6.15, 0.0, 17.73], [-4.61, 3.26, 17.73], [-4.61, 2.17, 19.27], [-0.0, 1.09, 19.27], [-0.0, 4.34, 20.8], [-4.61, 3.27, 20.8], [-4.61, 2.17, 22.34], [-6.15, 1.12, 22.32], [-6.14, 4.34, 23.79], [-4.63, 3.23, 23.86], [-5.66, 0.69, 36.21], [-5.66, 2.87, 35.02], [-5.66, 0.69, 33.82], [-3.6, 1.42, 32.63], [-5.66, 0.69, 31.43], [-5.66, 2.87, 30.24], [-5.66, 0.69, 29.05], [-5.66, 2.87, 27.85], [-5.66, 0.69, 26.66], [-5.66, 2.87, 25.46], [-1.55, 2.14, 36.21], [-1.55, 4.32, 35.02], [-1.55, 2.14, 33.82], [-5.66, 2.87, 32.63], [-1.55, 2.14, 31.43], [-1.55, 4.32, 30.24], [-1.55, 2.14, 29.05], [-1.55, 4.32, 27.85], [-1.55, 2.14, 26.66], [-1.55, 4.32, 25.46], [-3.6, 3.59, 36.21], [-3.6, 1.42, 35.02], [-3.6, 3.59, 33.82], [-1.55, 4.32, 32.63], [-3.6, 3.59, 31.43], [-3.6, 1.42, 30.24], [-3.6, 3.59, 29.05], [-3.6, 1.42, 27.85], [-3.6, 3.59, 26.66], [-3.6, 1.42, 25.46]], "relaxed_positions_A": [[-1.54, 1.95, 7.23], [-3.08, 1.13, 6.99], [-3.08, 0.0, 8.46], [-1.54, 3.29, 8.5], [-1.54, 2.17, 10.07], [-3.08, 1.08, 10.04], [-3.08, 0.0, 11.58], [-1.54, 3.27, 11.58], [-1.54, 2.18, 13.12], [-3.08, 1.09, 13.12], [-3.08, 0.0, 14.66], [-1.54, 3.26, 14.66], [-1.54, 2.18, 16.2], [-3.08, 1.09, 16.2], [-3.08, 0.0, 17.73], [-1.54, 3.26, 17.73], [-1.54, 2.17, 19.27], [-3.08, 1.09, 19.27], [-3.07, 4.34, 20.8], [-1.54, 3.25, 20.82], [-1.55, 2.16, 22.38], [-3.08, 1.08, 22.33], [-3.14, 4.3, 23.85], [-1.54, 3.32, 23.82], [-4.62, 1.95, 7.23], [-0.0, 1.13, 6.99], [-0.0, 0.0, 8.46], [-4.62, 3.29, 8.5], [-4.62, 2.17, 10.07], [-0.0, 1.08, 10.04], [-0.0, 0.0, 11.58], [-4.62, 3.27, 11.58], [-4.61, 2.18, 13.12], [0.0, 1.09, 13.12], [-6.15, 0.0, 14.66], [-4.61, 3.26, 14.66], [-4.61, 2.18, 16.2], [-6.15, 1.09, 16.2], [-6.15, 0.0, 17.73], [-4.61, 3.26, 17.73], [-4.61, 2.17, 19.27], [-0.0, 1.09, 19.27], [-0.0, 4.34, 20.81], [-4.61, 3.26, 20.8], [-4.61, 2.16, 22.33], [-6.15, 1.11, 22.34], [-6.12, 4.31, 23.8], [-4.62, 3.21, 23.86], [-5.65, 0.7, 36.25], [-5.65, 2.87, 35.05], [-5.65, 0.7, 33.86], [-3.6, 1.42, 32.66], [-5.65, 0.7, 31.47], [-5.66, 2.87, 30.27], [-5.65, 0.7, 29.04], [-5.67, 2.87, 27.87], [-5.65, 0.68, 26.6], [-5.63, 2.79, 25.51], [-1.55, 2.15, 36.25], [-1.55, 4.32, 35.05], [-1.55, 2.15, 33.86], [-5.65, 2.87, 32.66], [-1.55, 2.15, 31.47], [-1.56, 4.33, 30.26], [-1.55, 2.16, 29.05], [-1.55, 4.33, 27.85], [-1.57, 2.14, 26.64], [-1.54, 4.31, 25.49], [-3.6, 3.6, 36.25], [-3.6, 1.42, 35.05], [-3.6, 3.6, 33.86], [-1.55, 4.32, 32.66], [-3.6, 3.6, 31.47], [-3.6, 1.42, 30.26], [-3.61, 3.61, 29.05], [-3.61, 1.46, 27.84], [-3.62, 3.68, 26.64], [-3.61, 1.54, 25.44]], "largest_force_eV_per_A": 0.037}, "notes_on_the_results": {"warnings": ["Alone, the slab of SiC has states deep in its gap, as a face that isn't fully reconstructed does. Its bare levels, the dipole and the work may therefore be far from a real surface's, and so may the line-up where the crystals hardly bond."]}, "run_times": ["structure search with the learned potential PET-MAD and D3 (78 atoms): 208 s on 16 vCPUs (AMD EPYC).", "r²SCAN+rVV10 potentials and edges of a bulk crystal in our DFT code (2 atoms): 6 s on 16 vCPUs (Intel Xeon).", "HSE06 band edges of a bulk crystal in our DFT code (2 atoms): 8 s on 16 vCPUs (Intel Xeon).", "r²SCAN+rVV10 relaxation of a slab in our DFT code, 3 runs (30 to 78 atoms): 25 to 1,108 s each on 16 vCPUs (AMD EPYC, Intel Xeon).", "r²SCAN+rVV10 single point of a slab in our DFT code, 3 runs (30 to 78 atoms): 48 to 1,555 s each on 16 vCPUs (Intel Xeon)."]}